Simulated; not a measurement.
{"series": "W in place of Mo at the dislocations of Mo", "what_changes": "the dislocation", "about": "These values are gathered from the members' own records, and the series may have further members that aren't given here. A pair of members is compared in the methods that have both. The methods disagree on it if two put it in opposite orders, each by more than any stated margin, and it's otherwise too close to tell if one is within that margin. Signs are counted likewise. A percentage is null where the mean size is within the margin. Agreement between methods doesn't show that they're right.", "quantities": [{"quantity": "the binding energy at the best place found, in eV (positive for attraction)", "methods_and_checks": ["Plane-wave PAW DFT, on periodic arrays of dislocations 1 to 4 nm apart. PBEsol relaxed the structures, or RPBE those of Fe, Co and Ni, and the other methods are single points. This kind of calculation narrowly missed its check against measurements. r²SCAN gave 9 of 13 bindings within a factor of 1.5 (median error 18%), while H in Al, N in Fe, O in Ta and Ag in Al were 36 to 70% too weak. Differences between like cases had 13 of 16 signs right, but a median error of 53%, where 50% was allowed. That covers only the hosts Al, Fe, Ni, Cu, Ag, Ta and W."], "members": [{"member": "1/2⟨111⟩ edge dislocation", "note": "Its record lists doubts.", "PBEsol": 0.0, "r²SCAN": -0.01, "RPBE": 0.0}, {"member": "1/2⟨111⟩ screw dislocation", "note": "Its record lists doubts.", "PBEsol": 0.0, "r²SCAN": 0.0, "RPBE": 0.0}, {"member": "1/2⟨111⟩ 71° mixed dislocation", "note": "Its record lists doubts.", "PBEsol": -0.01, "r²SCAN": -0.02, "RPBE": -0.01}, {"member": "⟨100⟩ edge dislocation", "note": "Its record lists doubts.", "PBEsol": 0.0, "r²SCAN": -0.01, "RPBE": -0.01}], "agreement": {"margin": 0.03, "all methods": {"on_each_member's_sign": {"agree": 0, "disagree": 0, "too_close_to_tell": 4}, "on_each_pair's_order": {"agree": 0, "disagree": 0, "too_close_to_tell": 6}}, "r²SCAN against PBEsol": {"on_each_member's_sign": {"agree": 0, "disagree": 0, "too_close_to_tell": 4}, "on_each_pair's_order": {"agree": 0, "disagree": 0, "too_close_to_tell": 6}, "mean_difference": -0.0075, "mean_absolute_difference_as_percent_of_the_mean_size": null, "mean_absolute_difference_in_changes_between_members_as_percent_of_their_mean_size": null}, "RPBE against PBEsol": {"on_each_member's_sign": {"agree": 0, "disagree": 0, "too_close_to_tell": 4}, "on_each_pair's_order": {"agree": 0, "disagree": 0, "too_close_to_tell": 6}, "mean_difference": -0.0025, "mean_absolute_difference_as_percent_of_the_mean_size": null, "mean_absolute_difference_in_changes_between_members_as_percent_of_their_mean_size": null}}}]}